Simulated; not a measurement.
{"material": "R-3c Al₂O₃(0001) on P-3m1 SbTe(0001)", "family": "junctions of semiconductors and insulators", "design": {"substrate": "SbTe", "film": "Al2O3", "fit": 1}, "method": "Our DFT code. r²SCAN+rVV10 with PAW at 480 eV and a dipole correction, on two stoichiometric slabs that meet at one interface, in vacuum. A metal's slab is about 12 Å thick, and another's about 18 to 22 Å, or less in the densest crystals. The learned potential PET-MAD, with D3, thins the strained film, relaxes each slab's far face, and searches the placings of a few stored endings. It moves a magnetic metal, and some other magnets, only as a whole, and those thin as a usual metal does. For up to three pairs of endings, DFT then relaxes up to 6 Å on each side of the interface, with the rest of the film rigid, and the same atoms of each slab alone. The values are those of the pair with the highest work of separation less the cost of its two cuts, which is the potential's less what the bare slabs gain in DFT. Band edges are the unstrained bulk crystals' in HSE06, plus spin–orbit shifts from r²SCAN in VASP where an element is as heavy as Cu (in a magnet, only with Se, Br, Te or I). They are lined up by the atoms' potentials in each slab's middle, and followed to the interface along any field there. Where a metal's carriers enter r²SCAN's own bands, they are read just behind the relaxed atoms. The crystals were relaxed once beforehand in VASP's r²SCAN+rVV10, and PET-MAD ranked their faces.", "check_against_measurements": {"summary": "The valence offsets were compared with published measurements on 103 pairs, whatever face was measured, and the conduction offsets on 40, many of them derived from measured gaps. They were 0.91 and 0.93 eV off (root mean square). Half of the valence offsets were within 0.38 eV, but 19 missed by over 1 eV, and the worst by 3.9 eV. Sorted afterwards, those with a face that is said to be made neutral by a partly filled plane, or with a warning of a field, did no better than predicting no change, and those with a gap of over 6 eV were about 1.2 eV off. The work and the dipole are unchecked. About a fifth of the library was added after this comparison: most of its magnets, ordered alloys and semimetals, every crystal of over 24 atoms, and those with Pr, Nd or a noble gas.", "properties": {"valence offset": {"bar": "missed, with a mean error in a change of 0.92 eV, against a bar of 0.35 and 1.76 for predicting no change", "least_change_taken_as_resolved": "0.95 eV"}, "conduction offset": {"bar": "missed, with a mean error in a change of 0.70 eV, against a bar of 0.35 and 1.42 for predicting no change", "least_change_taken_as_resolved": "0.95 eV"}}}, "known_limit": "Our DFT code often warns that a k-mesh, which is shifted off Γ, lacks the crystal's symmetry. For 107 bulk crystals with that warning, the HSE06 gaps were within 0.1 eV of VASP's. Its effect on the slabs is untested.", "no_result": "The band edges of bulk SbTe couldn't be calculated, so no DFT was run on the interface. The electrons did not reach self-consistency.", "run_times": ["r²SCAN+rVV10 potentials and edges of a bulk crystal in our DFT code, 2 runs (10 to 12 atoms): 6 to 8 s each on 16 vCPUs (AMD EPYC).", "HSE06 band edges of a bulk crystal in our DFT code, 2 runs (10 to 12 atoms): 20 to 38 s each on 16 vCPUs (AMD EPYC, Intel Xeon).", "a step, with no result: 763 s on 16 vCPUs (AMD EPYC).", "structure search with the learned potential PET-MAD and D3 (168 atoms): 707 s on 16 vCPUs (AMD EPYC)."]}